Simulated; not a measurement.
{"formula": "LaHfTa3O11", "space_group": "C2", "property": "elastic stiffness", "method": {"name": "r²SCAN, from the stresses under strains of about 1% with the atoms relaxed, at 0 K", "program": "dft", "known_error": "In our tests of r²SCAN on semiconductors and insulators without moments, the bulk modulus was typically 6% from the measured one (167 crystals), and the shear modulus 4%, mostly too high (57)."}, "notes": ["The constants are the independent ones, in Voigt's notation, with x along a and y in the plane of a and b.", "The first three moduli are a polycrystal's, as Hill's means of Reuss's and Voigt's bounds, and they give the sound speeds and the Debye temperature. The hydrostatic bulk modulus is a single crystal's, in the limit of zero pressure. The minimum conductivity is Cahill's estimate of what vibrations alone would carry in the same solid fully disordered, at high temperature, and isn't the crystal's.", "An elastically stable crystal can still have unstable vibrations.", "The values leave out spin–orbit coupling.", "The remaining notes are on the crystal's structure and ground state.", "In a wide-gap oxide of Ti, V, Nb, Ta, Mo or W, the gap in r²SCAN is typically 0 to 15% below the measured edge of absorption, by our tests.", "With spin–orbit coupling a gap in r²SCAN is usually too narrow, so it needn't be nearer the real one than the gap without."], "caution": "The crystal's structure or ground state is in some doubt; see the notes after the results.", "structure": {"cell": {"a": 6.284, "b": 10.859, "c": 12.485, "beta": 90.17}, "sites": [["La", "2a", 0, 0, 0], ["La", "2b", 0, 0.3344, 0.5], ["Hf", "4c", 0.1782, 0.8478, 0.2487], ["Ta", "2a", 0, 0.3342, 0], ["Ta", "2b", 0, 0.9966, 0.5], ["Ta", "4c", 0.1387, 0.1697, 0.2516], ["Ta", "4c", 0.18, 0.4897, 0.2495], ["O", "4c", 0.0008, 0.3354, 0.2909], ["O", "4c", 0.0031, 0.0033, 0.7908], ["O", "4c", 0.091, 0.1979, 0.0951], ["O", "4c", 0.0943, 0.1384, 0.4057], ["O", "4c", 0.123, 0.5479, 0.7495], ["O", "4c", 0.137, 0.7933, 0.7511], ["O", "4c", 0.1526, 0.4535, 0.0952], ["O", "4c", 0.1577, 0.8825, 0.4124], ["O", "4c", 0.2515, 0.6635, 0.2509], ["O", "4c", 0.2415, 0.8549, 0.0862], ["O", "4c", 0.2452, 0.4818, 0.4051]], "relaxed_in": "r²SCAN", "starting_structure": "a guess, made by putting other elements into another crystal's structure, and relaxing or resizing it with learned potentials"}, "values": {"bulk_modulus_GPa": 178, "shear_modulus_GPa": 66.9, "young_modulus_GPa": 178, "poisson_ratio": 0.33, "elastically_stable": true, "elastic_constants_GPa": {"C11": 217, "C12": 158, "C13": 117, "C22": 240, "C23": 116, "C33": 382, "C44": 85.7, "C55": 86.4, "C66": 45.6, "C15": -2.0, "C25": 1.2, "C35": -0.7, "C46": -1.5}, "density_g_per_cm3": 8.08, "hydrostatic_bulk_modulus_GPa": 176, "bulk_modulus_bounds_GPa": [176, 180], "shear_modulus_bounds_GPa": [60.5, 73.4], "universal_anisotropy_index": 1.1, "bulk_over_shear_modulus": 2.66, "young_moduli_along_x_y_z_GPa": [108, 122, 311], "linear_compressibilities_along_x_y_z_per_TPa": [2.56, 1.87, 1.27], "longitudinal_sound_speed_km_per_s": 5.75, "transverse_sound_speed_km_per_s": 2.88, "mean_sound_speed_km_per_s": 3.23, "debye_temperature_K": 406, "minimum_lattice_thermal_conductivity_W_per_m_K": 1.1}, "ground_state": {"method": "r²SCAN", "program": "dft", "energy_above_hull_meV_per_atom": 0, "magnetic_order": "none"}, "notes_on_the_results": {"notes": ["The remaining notes are on the crystal's structure and ground state.", "The ground state's band edges weren't searched for again with spin–orbit coupling, so its gap with that may be too wide."]}, "run_times": {"this_property": ["r²SCAN relaxation in a fixed cell for the elastic constants, 9 runs (32 atoms, 48 k-points): from 27 s (3 steps) to 81 s (7 steps) on 16 vCPUs (AMD EPYC), summing to 8.9 min."]}}